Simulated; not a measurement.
{"series": "Local modes of F_O–v_Hf in hafnon, HfSiO₄, by charge", "what_changes": "the charge", "about": "These values are gathered from the members' own records, and the series may have further members that aren't given here. A pair of members is compared in the methods that have both. The methods disagree on it if two put it in opposite orders, each by more than any stated margin, and it's otherwise too close to tell if one is within that margin. Signs are counted likewise. A percentage is null where the mean size is within the margin. Agreement between methods doesn't show that they're right.", "quantities": [{"quantity": "the harmonic wavenumber of the highest local vibrational mode of the defect's light atoms and their neighbours, in cm⁻¹", "methods_and_checks": ["Plane-wave PAW DFT in VASP, by finite displacements, in cells of 64 to 224 sites. Each method relaxes the defect itself, on one fixed lattice. A mode counts as local only outside the host's phonon bands, so a defect with none may still vibrate faster than one whose mode lies in a gap between them. Another method's value is for the mode that is highest in r²SCAN, though it may not be that method's own highest. It's r²SCAN's value times their ratio, which may be from a smaller cell or fewer k-points. A small v is a vacancy. For modes of heavier atoms, r²SCAN passed a check against 45 measured lines in semiconductors, with none in an oxide. It found no mode for one. Its harmonic values of the rest were 2.0% off on average and 9% at worst, and its changes between defects in one host were 8% off, with the right sign in 269 of the 270 that were over 3%. HSE06 was about 2% off, and PBEsol and RPBE 3 to 4% too low."], "members": [{"member": "-3", "note": "In r²SCAN it lies in the gap between the host's phonon bands, from 681 to 877 cm⁻¹. The light atom with the largest share is F (53%), which is nearest to Si at 1.62 Å and Hf at 2.43 Å.", "r²SCAN": 827.0, "HSE06": 838.0, "PBEsol": 806.0, "RPBE": 812.0}, {"member": "-1", "note": "In r²SCAN it lies in the gap between the host's phonon bands, from 681 to 877 cm⁻¹. The light atom with the largest share is F (52%), which is nearest to Si at 1.61 Å and Hf at 2.45 Å. The defect has another mode, which lies higher and above the bands, but has no value here.", "r²SCAN": 833.0, "HSE06": 843.0, "PBEsol": 810.0, "RPBE": 814.0}], "agreement": {"margin": 10.0, "all methods": {"on_each_member's_sign": {"agree": 2, "disagree": 0}, "on_each_pair's_order": {"agree": 0, "disagree": 0, "too_close_to_tell": 1}}, "HSE06 against r²SCAN": {"on_each_member's_sign": {"agree": 2, "disagree": 0}, "on_each_pair's_order": {"agree": 0, "disagree": 0, "too_close_to_tell": 1}, "mean_difference": 10.5, "mean_absolute_difference_as_percent_of_the_mean_size": 1.3, "mean_absolute_difference_in_changes_between_members_as_percent_of_their_mean_size": null}, "PBEsol against r²SCAN": {"on_each_member's_sign": {"agree": 2, "disagree": 0}, "on_each_pair's_order": {"agree": 0, "disagree": 0, "too_close_to_tell": 1}, "mean_difference": -22.0, "mean_absolute_difference_as_percent_of_the_mean_size": 2.7, "mean_absolute_difference_in_changes_between_members_as_percent_of_their_mean_size": null}, "RPBE against r²SCAN": {"on_each_member's_sign": {"agree": 2, "disagree": 0}, "on_each_pair's_order": {"agree": 0, "disagree": 0, "too_close_to_tell": 1}, "mean_difference": -17.0, "mean_absolute_difference_as_percent_of_the_mean_size": 2.0, "mean_absolute_difference_in_changes_between_members_as_percent_of_their_mean_size": null}}}]}